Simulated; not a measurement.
{"property": "local vibrational modes of a defect", "host": "wurtzite GaN", "formula": "GaN", "defect": "Fe on a site of Ga paired with Si on a site of Ga", "symbol": "Fe_Ga–Si_Ga", "charge": "+1", "space_group_of_the_host": "P6_3mc", "series": ["Local modes of Si on a site of Ga paired with another defect, in wurtzite GaN", "Local modes of Fe_Ga–Si_Ga in wurtzite GaN, by charge", "Local modes of Fe_Ga–Si_Ga(+1) across hosts"], "method": "Every value is calculated by DFT, and not measured, in the plane-wave PAW program VASP 6.6.1, and is in the meta-GGA r²SCAN unless it's under another method's name. The cell has 72 sites, on the lattice of r²SCAN in our DFT code, with one mean-value k-point, a cutoff of 500 eV and the PAW files Fe_pv, Ga_d_GW, N_GW_new and Si. Its charge has a uniform background, and its forces no correction for that. Each run began with a rough one in PBEsol, from neutral atoms, whose mismatch in charge can set off a BRMIX warning there. The form and spin that it starts from were the lowest at this charge in HSE06, in a search of many sites, shapes and spins in our DFT code, on an earlier build, in which this charge is stable for some Fermi levels. That leaves out states whose carrier spreads into the host's bands. Such a search misses a lower form in about 4% of cases. r²SCAN relaxed that start, and moved the light atom (Si#1) by ±0.02 Å along three axes. The other force constants began as the perfect supercell's in r²SCAN, with guessed springs for new bonds. Those that a local mode needs were then calculated, by further moves along it, until at least 95% of it lay along calculated moves. That analysis is by our own code. To compare methods, the screened hybrid HSE06 and the GGAs PBEsol and RPBE were each set to relax the defect in that cell, and to move it there along the highest of those modes, up to three (only the highest of a degenerate set), allowing for a small change in their shape. All keep that one lattice. Each method's own would change its values. There is no dispersion term, spin–orbit coupling, temperature or zero-point expansion of the lattice.", "lab_check": "For modes of heavier atoms, r²SCAN passed a check against 45 measured lines in semiconductors, with none in an oxide. It found no mode for one. Its harmonic values of the rest were 2.0% off on average and 9% at worst, and its changes between defects in one host were 8% off, with the right sign in 269 of the 270 that were over 3%. HSE06 was about 2% off, and PBEsol and RPBE 3 to 4% too low. Over both H and heavier atoms, 45 isotope shifts were 4.6% off. Most of the measured lines were read in abstracts, reviews and tables, and no mode in a gap of the host's bands was among them.", "known_error": "In 95 defects in oxides, nitrides and other crystals with wide gaps, a cell of about twice this size changed local modes by 0.5% on average and 2.6% at most, but for one that relaxed otherwise. A 2×2×2 k-mesh changed those of about 120 defects by 0.2% on average and 3% at most. Harder PAW files at 950 eV changed 115 defects' modes by 0.5% on average and 7% at most. Moving every atom changed three defects' by at most 0.2%. A mode near a band's edge can count as local in one cell and not in another, and one can be missed if it's weakly localised, above all in a gap, or if it lies mostly on a displaced neighbour. Under 1,000 cm⁻¹ HSE06's values, which come from its forces, are now and then rough. ", "definitions": "A local mode here lies outside the perfect crystal's phonon bands (over 1% above their top, or in a gap and 2.5% clear of them), and has at least 30% of its kinetic energy on the light atoms and their neighbours. The defect's other atoms may have modes of their own, which are given apart, and only where they were calculated and lie over 2% above the bands. The point group is that of the atoms within about 3 Å of the defect, to 0.05 Å. Modes that it makes degenerate are given as one, at their mean, since the cell's shape and its k-points can split them, and can lower the point group too. Wavenumbers are harmonic unless they're called anharmonic, and are for each element's commonest isotope. Whether a mode shows in infrared absorption or Raman scattering isn't calculated. A light atom's force constants and own wavenumbers are with every other atom held, along its three principal axes, and aren't lines of a spectrum. Its quartiles are those of the wavenumbers among which its kinetic energy along that axis is shared once all atoms move. Inside the host's bands these are rough, since they rest mostly on the perfect crystal's force constants, and are no sharp lines. A small v is a vacancy.", "structure_in_r²SCAN": {"shape": "One Fe lies on a 4-fold site of Ga, with 4 N at 1.95 to 2.03 Å. One Si lies on a 4-fold site of Ga, with 4 N at 1.77 to 1.79 Å. Those two atoms are 3.18 Å apart.", "point_group": "C1", "atoms_Å": {"Si#1": "0.000 0.000 0.000", "N#2": "-0.018 1.668 -0.592", "N#3": "1.459 -0.835 -0.586", "N#4": "-1.451 -0.849 -0.585", "N#5": "0.005 0.003 1.788", "Fe#6": "1.596 2.750 0.002", "Ga#7": "-1.559 -2.761 0.010"}, "largest_force_left_eV/Å": 0.005}, "electrons_in_r²SCAN": {"net_spin_μB": 5, "moments_in_the_atoms'_spheres_μB": {"N#2": 0.1, "Fe#6": 3.9}, "least_gap_within_one_spin_at_the_k_point_eV": 2.27, "energies_of_other_net_spins_above_it_unrelaxed_eV": {"3 μB": 1.27, "7 μB": 3.61}}, "top_of_the_host's_phonon_bands_in_r²SCAN": "742 cm⁻¹, from the force constants of a perfect cell of 156 sites. Those lack the long-range field of the longest longitudinal optical waves, which may lie higher, or in a gap. Without that field a gap among the optical bands can also close, and a mode in it then isn't listed.", "local_modes": [{"r²SCAN_wavenumber_cm⁻¹": 783, "degeneracy": 1, "lies": "5% above the host's phonon bands, but so near them that the longest longitudinal optical waves, which the cell lacks, may reach it", "motion": "It mainly stretches N#2–Si#1.", "shares_of_its_kinetic_energy": {"N#2": 0.6, "Si#1": 0.22}, "moves_for_a_longest_of_1": {"Si#1": "0.01 -0.42 0.10", "N#2": "-0.03 0.94 -0.33", "N#3": "0.00 0.06 -0.01", "N#5": "0.00 0.08 0.09"}, "changes_of_bonds_with_those_moves": {"Si#1–N#2": 1.43, "Si#1–N#4": -0.18, "Si#1–N#3": -0.2}, "direction_of_Si#1's_move": "77° from the c axis", "isotopes_in_r²SCAN": [{"change": "³⁰Si in place of ²⁸Si at Si#1", "wavenumber_cm⁻¹": 778, "shift_cm⁻¹": -5.0}, {"change": "¹⁵N in place of ¹⁴N at N#2", "wavenumber_cm⁻¹": 766, "shift_cm⁻¹": -16.8}], "by_method_cm⁻¹": {"r²SCAN": 783, "HSE06": 788, "PBEsol": 761, "RPBE": 779, "r²SCAN on a shifted 2×2×2 k-mesh": 784}, "methods'_range_as_%_of_their_mean": 3.5}, {"r²SCAN_wavenumber_cm⁻¹": 776, "degeneracy": 1, "lies": "5% above the host's phonon bands, but so near them that the longest longitudinal optical waves, which the cell lacks, may reach it", "shares_of_its_kinetic_energy": {"N#4": 0.35, "Si#1": 0.25, "N#3": 0.18}, "moves_for_a_longest_of_1": {"Si#1": "0.59 0.05 0.05", "N#2": "-0.08 0.03 -0.02", "N#3": "-0.62 0.30 0.22", "N#4": "-0.83 -0.47 -0.31", "N#5": "-0.10 -0.01 -0.04"}, "changes_of_bonds_with_those_moves": {"Si#1–N#4": 1.52, "Si#1–N#3": -1.17}, "direction_of_Si#1's_move": "85° from the c axis", "isotopes_in_r²SCAN": [{"change": "³⁰Si in place of ²⁸Si at Si#1", "wavenumber_cm⁻¹": 770, "shift_cm⁻¹": -6.2}], "by_method_cm⁻¹": {"r²SCAN": 776, "HSE06": 783, "PBEsol": 756, "RPBE": 774, "r²SCAN on a shifted 2×2×2 k-mesh": 777}, "methods'_range_as_%_of_their_mean": 3.4}, {"r²SCAN_wavenumber_cm⁻¹": 772, "degeneracy": 1, "lies": "4% above the host's phonon bands, but so near them that the longest longitudinal optical waves, which the cell lacks, may reach it", "shares_of_its_kinetic_energy": {"N#3": 0.43, "N#4": 0.26, "Si#1": 0.12, "N#2": 0.03}, "moves_for_a_longest_of_1": {"Si#1": "-0.08 0.25 0.26", "N#2": "0.01 0.24 -0.11", "N#3": "0.79 -0.49 -0.36", "N#4": "-0.61 -0.41 -0.28", "N#5": "0.02 -0.04 0.05"}, "changes_of_bonds_with_those_moves": {"Si#1–N#2": 0.12, "Si#1–N#4": 0.92, "Si#1–N#3": 1.27, "Si#1–N#5": -0.21}, "isotopes_in_r²SCAN": [{"change": "³⁰Si in place of ²⁸Si at Si#1", "wavenumber_cm⁻¹": 769, "shift_cm⁻¹": -3.1}], "by_method_cm⁻¹": {"r²SCAN": 772, "HSE06": 778, "PBEsol": 748, "RPBE": 766, "r²SCAN on a shifted 2×2×2 k-mesh": 772}, "methods'_range_as_%_of_their_mean": 3.9}, {"r²SCAN_wavenumber_cm⁻¹": 762, "degeneracy": 1, "lies": "3% above the host's phonon bands, but so near them that the longest longitudinal optical waves, which the cell lacks, may reach it", "motion": "It mainly stretches N#5–Si#1.", "shares_of_its_kinetic_energy": {"N#5": 0.58, "Si#1": 0.16}, "moves_for_a_longest_of_1": {"Si#1": "0.01 0.03 -0.37", "N#2": "0.01 0.08 0.04", "N#3": "0.11 -0.06 0.01", "N#4": "-0.15 -0.09 0.01", "N#5": "0.00 0.00 1.00"}, "changes_of_bonds_with_those_moves": {"Si#1–N#5": 1.37}, "isotopes_in_r²SCAN": [{"change": "³⁰Si in place of ²⁸Si at Si#1", "wavenumber_cm⁻¹": 758, "shift_cm⁻¹": -4.4}, {"change": "¹⁵N in place of ¹⁴N at N#5", "no_value": "It then mixes with other modes, or no longer counts as local."}]}, {"r²SCAN_wavenumber_cm⁻¹": 398, "degeneracy": 1, "lies": "in the gap between the host's phonon bands, from 342 to 538 cm⁻¹", "shares_of_its_kinetic_energy": {"Si#1": 0.42, "N#4": 0.1, "N#2": 0.09, "Fe#6": 0.07, "Ga#7": 0.06, "N#3": 0.05, "N#5": 0.04}, "moves_for_a_longest_of_1": {"Si#1": "0.55 0.83 0.05", "N#2": "0.20 0.61 -0.10", "N#3": "0.27 0.39 0.02", "N#4": "0.48 0.49 0.12", "N#5": "0.24 0.37 0.04", "Fe#6": "-0.20 -0.22 -0.04", "Ga#7": "-0.08 -0.23 0.02"}, "changes_of_bonds_with_those_moves": {"Si#1–N#2": -0.16, "Si#1–N#4": 0.19}, "direction_of_Si#1's_move": "87° from the c axis", "isotopes_in_r²SCAN": [{"change": "³⁰Si in place of ²⁸Si at Si#1", "wavenumber_cm⁻¹": 392, "shift_cm⁻¹": -5.7}]}, {"r²SCAN_wavenumber_cm⁻¹": 397, "degeneracy": 1, "lies": "in the gap between the host's phonon bands, from 342 to 538 cm⁻¹", "shares_of_its_kinetic_energy": {"Si#1": 0.42, "N#3": 0.13, "N#2": 0.06, "N#4": 0.06, "N#5": 0.04}, "moves_for_a_longest_of_1": {"Si#1": "-0.83 0.52 0.21", "N#2": "-0.42 0.36 0.03", "N#3": "-0.64 0.39 0.20", "N#4": "-0.48 0.18 0.06", "N#5": "-0.36 0.23 0.16"}, "changes_of_bonds_with_those_moves": {"Si#1–N#3": 0.22}, "direction_of_Si#1's_move": "78° from the c axis", "isotopes_in_r²SCAN": [{"change": "³⁰Si in place of ²⁸Si at Si#1", "wavenumber_cm⁻¹": 391, "shift_cm⁻¹": -5.7}]}, {"r²SCAN_wavenumber_cm⁻¹": 393, "degeneracy": 1, "lies": "in the gap between the host's phonon bands, from 342 to 538 cm⁻¹", "shares_of_its_kinetic_energy": {"Si#1": 0.41, "N#5": 0.12, "N#2": 0.07, "N#4": 0.06, "N#3": 0.04}, "moves_for_a_longest_of_1": {"Si#1": "-0.15 0.15 -0.98", "N#2": "-0.10 0.21 -0.53", "N#3": "-0.02 0.04 -0.46", "N#4": "-0.17 0.00 -0.49", "N#5": "-0.07 0.06 -0.76"}, "changes_of_bonds_with_those_moves": {"Si#1–N#5": 0.22}, "direction_of_Si#1's_move": "12° from the c axis", "isotopes_in_r²SCAN": [{"change": "³⁰Si in place of ²⁸Si at Si#1", "wavenumber_cm⁻¹": 387, "shift_cm⁻¹": -5.5}]}], "light_atoms_in_r²SCAN": [{"atom": "Si#1", "neighbours_Å": {"N#2": 1.77, "N#4": 1.78, "N#3": 1.78, "N#5": 1.788}, "principal_axes": [{"axis": "0.21 -0.97 0.11", "force_constant_eV/Å²": 30.3, "own_wavenumber_cm⁻¹": 543, "quartiles_cm⁻¹": [400, 400, 770]}, {"axis": "-0.98 -0.21 0.08", "force_constant_eV/Å²": 29.7, "own_wavenumber_cm⁻¹": 538, "quartiles_cm⁻¹": [400, 400, 760]}, {"axis": "0.05 0.12 0.99", "force_constant_eV/Å²": 28.6, "own_wavenumber_cm⁻¹": 527, "quartiles_cm⁻¹": [390, 390, 670]}]}], "bonds_by_method_Å": {"mean from Si#1 to N#2, N#4, N#3 and N#5": {"r²SCAN": 1.78, "HSE06": 1.78, "PBEsol": 1.788, "RPBE": 1.78, "r²SCAN on a shifted 2×2×2 k-mesh": 1.779}}, "host_crystal": {"primitive_cell_Å": ["3.1839 0.0000 0.0000", "-1.5920 2.7574 0.0000", "0.0000 0.0000 5.1846"], "supercell_matrices": {"72 sites": [[-2, 1, 1], [2, -1, 1], [3, 3, 1]]}}, "run_times": ["r²SCAN relaxation, force constants and local modes, in VASP, in the small cell (72 atoms): 6,704 s on 16 vCPUs (AMD EPYC).", "HSE06 relaxation and displacements, in VASP, in the small cell (72 atoms): 8,040 s on 32 vCPUs (AMD EPYC).", "PBEsol relaxation and displacements, in VASP, in the small cell (72 atoms): 882 s on 16 vCPUs (AMD EPYC).", "RPBE relaxation and displacements, in VASP, in the small cell (72 atoms): 805 s on 16 vCPUs (AMD EPYC).", "r²SCAN relaxation and displacements, in VASP, in the small cell, on a 2×2×2 k-mesh (72 atoms): 2,747 s on 32 vCPUs (AMD EPYC).", "r²SCAN single point at another spin, in VASP, in the small cell, 2 runs (72 atoms): 349 to 397 s each on 16 vCPUs (AMD EPYC)."]}